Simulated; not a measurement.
{"material": "R-3 CaPtF₆(01-12) on Fm-3m Xe(111)", "family": "junctions of semiconductors and insulators", "design": {"substrate": "Xe", "film": "CaPtF6", "fit": 1}, "method": "One abrupt interface between two stoichiometric slabs in vacuum, at 0 K, with the film strained to the substrate. Indices are on the axes of each space group's standard setting. Each crystal was relaxed beforehand in r²SCAN+rVV10 in VASP. The learned potential PET-MAD ranked its faces and endings, and with D3 chose the arrangement, and but for magnetic metals and some other magnets set the film's thinning and inner displacements and each slab's far face, which DFT holds as they are. r²SCAN+rVV10 in our DFT code (PAW, 480 eV, dipole correction) relaxed up to 6 Å on each side of the interface, and the same atoms of each slab alone, for up to three pairs of endings. The values are those of the pair with the highest work of separation less the cost of its two cuts, which is the potential's less what the bare slabs gain in DFT. Band edges are those of the unstrained bulk crystals in HSE06, plus any spin–orbit shift from r²SCAN in VASP, lined up by the atoms' potentials in each slab's middle, and followed to the interface along any field there.", "check_against_measurements": {"summary": "The valence offsets were compared with published measurements on 103 pairs, whatever face was measured, and the conduction offsets on 40, many of them derived from measured gaps. They were 0.91 and 0.93 eV off (root mean square). Half of the valence offsets were within 0.38 eV, but 19 missed by over 1 eV, and the worst by 3.9 eV. Sorted afterwards, those with a face that is said to be made neutral by a partly filled plane, or with a warning of a field, did no better than predicting no change, and those with a gap of over 6 eV were about 1.2 eV off. The work and the dipole are unchecked. About a fifth of the library was added after this comparison: most of its magnets, ordered alloys and semimetals, every crystal of over 24 atoms, and those with Pr, Nd or a noble gas.", "properties": {"valence offset": {"bar": "missed, with a mean error in a change of 0.92 eV, against a bar of 0.35 and 1.76 for predicting no change", "least_change_taken_as_resolved": "0.95 eV"}, "conduction offset": {"bar": "missed, with a mean error in a change of 0.70 eV, against a bar of 0.35 and 1.42 for predicting no change", "least_change_taken_as_resolved": "0.95 eV"}}}, "known_limit": "Our DFT code often warns that a k-mesh, which is shifted off Γ, lacks the crystal's symmetry. For 107 bulk crystals with that warning, the HSE06 gaps were within 0.1 eV of VASP's. Its effect on the slabs is untested.", "warnings": ["Nothing tests how far the two crystals would react in time, or whether this interface could be grown. Other faces, endings or oxygen contents can give very different values."], "caution": "Some of these results are doubtful; see the notes after them.", "substrate": {"formula": "Xe", "space_group": "Fm-3m", "lattice_lengths_A": [6.121, 6.121, 6.121], "face": "(111)", "cells_in_the_ending": 1, "outer_planes_before_relaxing": "Xe, Xe at 3.5 Å", "hse06_gap_eV": 6.97, "r2scan_rvv10_gap_without_spin_orbit_coupling_eV": 6.83, "spin_orbit_coupling_included": true, "bare_ionisation_energy_eV": 7.96, "bare_electron_affinity_eV": 0.99}, "film": {"formula": "CaPtF6", "space_group": "R-3", "lattice_lengths_A": [5.068, 5.068, 14.946], "face": "(01-12)", "cells_in_the_ending": 1, "outer_planes_before_relaxing": "F, F₂ at 1.1 Å, CaPt at 1.7 Å, F₂ at 2.4 Å", "on_the_relaxed_bare_face": "each element's outermost atom lies at a depth of 0.0 Å for F, 1.3 Å for Pt and 1.4 Å for Ca", "note": "The lattice lengths are the unstrained crystal's, and the bare levels the strained film's.", "hse06_gap_eV": 4.65, "r2scan_rvv10_gap_without_spin_orbit_coupling_eV": 3.16, "spin_orbit_coupling_included": true, "bare_ionisation_energy_eV": 8.85, "bare_electron_affinity_eV": 4.21}, "fit": "4 cells of CaPtF₆(01-12) on 7 of Xe(111), with [4-3-11] along [2-31], in 113.6 Å² and 202 atoms; the film is strained by −0.9% and −2.1% in the plane and +1.7% along its normal", "values": {"valence_offset_eV": -1.1, "conduction_offset_eV": -3.43, "work_of_separation_J_per_m2": 0.1, "shortest_distance_across_A": 3.24, "interface_dipole_eV": -0.21, "alignment": "staggered (type II), with the lower conduction edge in CaPtF₆ and the higher valence edge in Xe"}, "standard_errors": {}, "definitions": {"valence_offset_eV": "The film's valence edge less the substrate's.", "conduction_offset_eV": "The film's conduction edge less the substrate's.", "work_of_separation_J_per_m2": "The energy to part the interface into two relaxed slabs, with the film still strained.", "shortest_distance_across_A": "The shortest distance between an atom of the substrate and one of the film.", "interface_dipole_eV": "How far joining raises the film's levels against the substrate's, from where a common vacuum level puts them."}, "search": ["the learned potential PET-MAD, with D3's dispersion, relaxed 32 placings, and has a work of separation of 0.16 J/m² for this one", "CaPtF₆ ends, before relaxing and in one cell of its face, in F, F₂ at 1.1 Å, CaPt at 1.7 Å, F₂ at 2.4 Å"], "other_endings": [], "bonding": "shortest distance across 3.24 Å (F–Xe, the film's atom first); contacts within 1.17 times their covalent radii and 0.7 Å of both atoms' shortest: none", "structure": {"cell_A": [[-2.164, 11.245, 0.0], [-8.656, -7.497, 0.0], [0.0, 0.0, 53.76]], "symbols": "Xe Xe Xe Xe Xe Xe Xe Xe Xe Xe Xe Xe Xe Xe Xe Xe Xe Xe Xe Xe Xe Xe Xe Xe Xe Xe Xe Xe Xe Xe Xe Xe Xe Xe Xe Xe Xe Xe Xe Xe Xe Xe F F F Ca Pt F F F F F F Ca Pt F F F F F F Ca Pt F F F F F F Ca Pt F F F F F F Ca Pt F F F F F F Ca Pt F F F F F F Ca Pt F F F F F F Ca Pt F F F F F F Ca Pt F F F F F F Ca Pt F F F F F F Ca Pt F F F F F F Ca Pt F F F F F F Ca Pt F F F F F F Ca Pt F F F F F F Ca Pt F F F F F F Ca Pt F F F F F F Ca Pt F F F F F F Ca Pt F F F F F F Ca Pt F F F F F F Ca Pt F F F", "substrate_atoms": 42, "positions_from_the_learned_potential_A": [[-4.34, -2.51, 7.1], [-6.5, -1.25, 10.71], [-8.66, -0.0, 14.32], [-4.33, -2.5, 17.85], [-6.44, -1.27, 21.53], [-6.42, -3.84, 25.27], [-6.5, 1.24, 7.1], [-8.67, 2.5, 10.71], [-2.16, 11.24, 14.32], [-6.49, 1.25, 17.85], [-8.6, 2.47, 21.48], [-8.59, -0.11, 25.19], [-2.17, 1.24, 7.1], [-4.34, 2.5, 10.71], [-6.49, 3.75, 14.32], [-2.16, 1.25, 17.85], [-4.27, 2.48, 21.54], [-4.28, 0.01, 25.23], [-4.34, 4.99, 7.1], [-6.5, 6.25, 10.71], [-6.49, -3.75, 14.32], [-4.33, 5.0, 17.85], [-6.45, 6.22, 21.55], [-6.44, 3.64, 25.25], [-8.66, 4.99, 7.1], [-8.67, -5.0, 10.71], [-2.16, 3.75, 14.32], [-8.66, 5.0, 17.85], [-8.61, -5.01, 21.49], [-10.78, 3.66, 25.05], [-8.66, -2.51, 7.1], [-2.18, 6.25, 10.71], [-4.33, 7.5, 14.32], [-8.66, -2.5, 17.85], [-2.12, 6.23, 21.5], [-2.03, 3.69, 25.24], [-2.17, 8.74, 7.1], [-2.18, -1.25, 10.71], [-4.33, 0.0, 14.32], [-2.16, 8.75, 17.85], [-2.13, -1.28, 21.48], [-4.29, 7.44, 25.24], [-7.58, -1.3, 46.66], [-8.78, 0.85, 45.62], [-5.85, 2.18, 45.67], [-7.91, 2.74, 44.89], [-4.12, 2.8, 45.0], [-6.74, -0.32, 44.34], [-3.81, 0.98, 44.4], [-4.99, 3.13, 43.26], [-7.72, 2.02, 42.83], [-5.65, 0.46, 41.78], [-7.01, -1.99, 41.75], [-4.75, 2.41, 41.12], [-8.54, 2.41, 41.12], [-6.84, 3.08, 40.48], [-8.15, 0.63, 40.46], [-6.08, -1.0, 39.37], [-4.47, 1.65, 39.01], [-5.64, 3.76, 37.93], [-6.96, 1.31, 37.9], [-9.04, 1.98, 37.27], [-5.25, 1.98, 37.27], [-7.88, -1.1, 36.63], [-4.87, 0.2, 36.61], [-6.03, 2.31, 35.52], [-8.75, 1.22, 35.17], [-6.68, -0.42, 34.08], [-3.67, 0.88, 34.05], [-5.74, 1.51, 33.4], [-9.54, 1.54, 33.43], [-7.81, 2.19, 32.8], [-4.88, 3.49, 32.81], [-7.13, -1.75, 31.77], [-5.33, 1.13, 31.0], [-6.98, 3.06, 30.18], [-8.07, 0.36, 30.38], [-10.12, 1.19, 29.61], [-6.59, 1.29, 29.49], [-5.07, 2.18, 28.62], [-6.18, -0.47, 28.76], [-7.92, 1.43, 28.09], [-6.5, 6.2, 46.66], [-5.53, -2.9, 45.62], [-2.6, -1.57, 45.67], [-4.66, -1.01, 44.89], [-3.04, 10.29, 45.0], [-5.66, 7.17, 44.34], [-2.73, 8.48, 44.4], [-1.75, -0.61, 43.26], [-4.47, -1.72, 42.83], [-4.57, 7.95, 41.78], [-5.93, 5.51, 41.75], [-3.67, 9.91, 41.12], [-5.3, -1.33, 41.12], [-3.59, -0.66, 40.48], [-4.91, -3.12, 40.46], [-4.99, 6.49, 39.37], [-3.38, 9.15, 39.01], [-2.39, 0.02, 37.93], [-3.71, -2.44, 37.9], [-5.8, -1.77, 37.27], [-4.17, 9.48, 37.27], [-6.8, 6.4, 36.63], [-3.78, 7.7, 36.61], [-2.79, -1.44, 35.52], [-5.51, -2.53, 35.17], [-5.59, 7.08, 34.08], [-2.59, 8.37, 34.05], [-4.67, 9.03, 33.39], [-6.29, -2.19, 33.45], [-4.59, -1.47, 32.83], [-1.6, -0.24, 32.79], [-6.06, 5.62, 31.7], [-4.78, 8.3, 31.25], [-3.36, -0.6, 30.05], [-5.12, -2.77, 29.96], [-7.33, -2.19, 29.69], [-3.27, -2.44, 29.46], [-3.57, 9.11, 28.92], [-5.36, 6.96, 28.87], [-3.86, -1.92, 27.72], [-2.17, 9.95, 46.66], [-1.21, 0.85, 45.62], [-6.93, -5.32, 45.67], [-8.99, -4.75, 44.89], [-7.37, 6.54, 45.0], [-9.99, 3.43, 44.34], [-7.06, 4.73, 44.4], [-6.08, -4.36, 43.26], [-8.8, -5.47, 42.83], [-8.89, 4.21, 41.78], [-10.26, 1.76, 41.75], [-8.0, 6.16, 41.12], [-0.97, 2.41, 41.12], [-7.92, -4.41, 40.48], [-0.58, 0.63, 40.46], [-9.32, 2.74, 39.37], [-7.71, 5.4, 39.01], [-6.72, -3.73, 37.93], [-8.04, -6.19, 37.9], [-1.47, 1.98, 37.27], [-8.5, 5.73, 37.27], [-2.47, 10.15, 36.63], [-8.11, 3.95, 36.61], [-7.12, -5.19, 35.52], [-1.18, 1.22, 35.17], [-9.92, 3.33, 34.08], [-6.92, 4.63, 34.05], [-9.0, 5.28, 33.38], [-1.96, 1.56, 33.45], [-8.92, -5.22, 32.83], [-5.93, -3.98, 32.79], [-10.38, 1.87, 31.7], [-9.12, 4.57, 31.24], [-7.7, -4.33, 30.0], [-0.8, 0.97, 29.93], [-3.02, 1.53, 29.7], [-7.6, -6.18, 29.44], [-7.9, 5.39, 28.91], [-9.7, 3.22, 28.86], [-8.19, -5.67, 27.7], [-3.26, 2.45, 46.66], [-4.45, 4.6, 45.62], [-1.52, 5.92, 45.67], [-3.58, 6.49, 44.89], [-8.45, -0.95, 45.0], [-2.41, 3.43, 44.34], [-8.14, -2.76, 44.4], [-9.32, -0.61, 43.26], [-3.39, 5.77, 42.83], [-1.32, 4.21, 41.78], [-2.68, 1.76, 41.75], [-9.08, -1.33, 41.12], [-4.21, 6.16, 41.12], [-2.51, 6.83, 40.48], [-3.83, 4.38, 40.46], [-1.75, 2.74, 39.37], [-8.79, -2.1, 39.01], [-9.96, 0.02, 37.93], [-2.63, 5.06, 37.9], [-4.71, 5.73, 37.27], [-9.58, -1.77, 37.27], [-3.55, 2.65, 36.63], [-9.19, -3.55, 36.61], [-1.71, 6.06, 35.52], [-4.42, 4.97, 35.17], [-2.35, 3.33, 34.08], [-8.0, -2.87, 34.05], [-1.41, 5.26, 33.4], [-5.22, 5.29, 33.43], [-3.49, 5.93, 32.8], [-9.2, -0.26, 32.81], [-2.8, 2.0, 31.77], [-0.99, 4.87, 31.02], [-2.64, 6.8, 30.19], [-3.74, 4.13, 30.42], [-5.79, 4.93, 29.61], [-2.26, 5.02, 29.51], [-9.39, -1.6, 28.62], [-1.87, 3.25, 28.8], [-3.6, 5.15, 28.11]], "relaxed_positions_A": [[-4.34, -2.51, 7.1], [-6.5, -1.25, 10.71], [-8.66, 0.0, 14.32], [-4.33, -2.5, 17.85], [-6.45, -1.28, 21.55], [-6.34, -3.72, 25.48], [-6.5, 1.24, 7.1], [-8.67, 2.5, 10.71], [-2.16, 11.24, 14.32], [-6.49, 1.25, 17.85], [-8.6, 2.47, 21.53], [-8.59, -0.12, 25.17], [-2.17, 1.24, 7.1], [-4.34, 2.5, 10.71], [-6.49, 3.75, 14.32], [-2.16, 1.25, 17.85], [-4.3, 2.51, 21.54], [-4.31, 0.07, 25.19], [-4.34, 4.99, 7.1], [-6.5, 6.25, 10.71], [-6.49, -3.75, 14.32], [-4.33, 5.0, 17.85], [-6.46, 6.22, 21.63], [-6.41, 3.77, 25.75], [-8.66, 4.99, 7.1], [-8.67, -5.0, 10.71], [-2.16, 3.75, 14.32], [-8.66, 5.0, 17.85], [-8.63, -5.05, 21.54], [-10.74, 3.59, 25.13], [-8.66, -2.51, 7.1], [-2.18, 6.25, 10.71], [-4.33, 7.5, 14.32], [-8.66, -2.5, 17.85], [-2.12, 6.22, 21.53], [-2.02, 3.64, 25.26], [-2.17, 8.74, 7.1], [-2.18, -1.25, 10.71], [-4.33, 0.0, 14.32], [-2.16, 8.75, 17.85], [-2.14, -1.28, 21.51], [-4.22, 7.42, 25.31], [-7.59, -1.3, 46.55], [-8.79, 0.85, 45.5], [-5.86, 2.18, 45.55], [-7.92, 2.74, 44.78], [-4.13, 2.8, 44.88], [-6.75, -0.32, 44.22], [-3.82, 0.99, 44.28], [-5.0, 3.14, 43.14], [-7.73, 2.03, 42.72], [-5.66, 0.46, 41.66], [-7.02, -1.99, 41.63], [-4.76, 2.42, 41.0], [-8.55, 2.42, 41.0], [-6.85, 3.09, 40.37], [-8.16, 0.63, 40.34], [-6.09, -1.0, 39.25], [-4.47, 1.65, 38.9], [-5.64, 3.77, 37.81], [-6.97, 1.31, 37.78], [-9.05, 1.98, 37.15], [-5.26, 1.98, 37.15], [-7.89, -1.1, 36.52], [-4.87, 0.2, 36.49], [-6.04, 2.31, 35.4], [-8.76, 1.22, 35.05], [-6.68, -0.41, 33.96], [-3.68, 0.88, 33.94], [-5.74, 1.51, 33.29], [-9.55, 1.54, 33.31], [-7.82, 2.18, 32.7], [-4.88, 3.49, 32.72], [-7.13, -1.75, 31.64], [-5.35, 1.11, 31.0], [-6.98, 3.07, 30.15], [-8.11, 0.42, 30.35], [-10.11, 1.2, 29.42], [-6.6, 1.29, 29.49], [-5.06, 2.17, 28.65], [-6.2, -0.47, 28.79], [-7.9, 1.46, 28.08], [-6.51, 6.2, 46.55], [-5.54, -2.9, 45.5], [-2.61, -1.57, 45.55], [-4.67, -1.0, 44.78], [-3.05, 10.29, 44.88], [-5.67, 7.18, 44.22], [-2.74, 8.48, 44.28], [-1.76, -0.61, 43.14], [-4.48, -1.72, 42.72], [-4.57, 7.96, 41.66], [-5.94, 5.51, 41.63], [-3.68, 9.91, 41.0], [-5.3, -1.33, 41.0], [-3.6, -0.66, 40.37], [-4.92, -3.12, 40.34], [-5.0, 6.49, 39.25], [-3.39, 9.15, 38.9], [-2.4, 0.02, 37.81], [-3.72, -2.44, 37.78], [-5.8, -1.77, 37.15], [-4.18, 9.48, 37.15], [-6.8, 6.4, 36.52], [-3.79, 7.7, 36.49], [-2.8, -1.44, 35.4], [-5.51, -2.53, 35.05], [-5.6, 7.08, 33.96], [-2.6, 8.38, 33.94], [-4.68, 9.03, 33.28], [-6.3, -2.19, 33.33], [-4.6, -1.48, 32.72], [-1.61, -0.23, 32.68], [-6.04, 5.59, 31.57], [-4.78, 8.26, 31.21], [-3.41, -0.62, 30.04], [-5.13, -2.83, 29.93], [-7.3, -2.28, 29.54], [-3.29, -2.45, 29.43], [-3.61, 9.16, 28.9], [-5.36, 6.96, 28.81], [-3.92, -1.91, 27.72], [-2.18, 9.95, 46.55], [-1.21, 0.85, 45.5], [-6.94, -5.32, 45.55], [-9.0, -4.75, 44.78], [-7.38, 6.55, 44.88], [-9.99, 3.43, 44.22], [-7.06, 4.73, 44.28], [-6.08, -4.36, 43.14], [-8.81, -5.47, 42.72], [-8.9, 4.21, 41.66], [-10.26, 1.76, 41.63], [-8.01, 6.16, 41.0], [-0.98, 2.42, 41.0], [-7.93, -4.41, 40.37], [-0.59, 0.63, 40.34], [-9.33, 2.74, 39.25], [-7.72, 5.4, 38.9], [-6.73, -3.73, 37.81], [-8.05, -6.19, 37.78], [-1.48, 1.98, 37.15], [-8.51, 5.73, 37.15], [-2.48, 10.15, 36.52], [-8.12, 3.95, 36.49], [-7.13, -5.18, 35.4], [-1.19, 1.22, 35.05], [-9.93, 3.33, 33.96], [-6.93, 4.63, 33.94], [-9.0, 5.28, 33.28], [-1.97, 1.56, 33.33], [-8.93, -5.23, 32.72], [-5.94, -3.98, 32.68], [-10.37, 1.85, 31.57], [-9.13, 4.48, 31.21], [-7.72, -4.35, 30.13], [-0.81, 0.94, 29.93], [-2.98, 1.47, 29.55], [-7.62, -6.17, 29.45], [-7.93, 5.43, 28.94], [-9.7, 3.27, 28.77], [-8.23, -5.54, 27.76], [-3.27, 2.45, 46.55], [-4.46, 4.6, 45.5], [-1.53, 5.92, 45.55], [-3.59, 6.49, 44.78], [-8.46, -0.95, 44.88], [-2.42, 3.43, 44.22], [-8.15, -2.76, 44.28], [-9.33, -0.61, 43.14], [-3.4, 5.77, 42.72], [-1.33, 4.21, 41.66], [-2.69, 1.76, 41.63], [-9.09, -1.33, 41.0], [-4.22, 6.16, 41.0], [-2.52, 6.83, 40.37], [-3.83, 4.38, 40.34], [-1.76, 2.74, 39.25], [-8.8, -2.1, 38.9], [-9.97, 0.02, 37.81], [-2.64, 5.06, 37.78], [-4.72, 5.73, 37.15], [-9.59, -1.77, 37.15], [-3.56, 2.65, 36.52], [-9.2, -3.55, 36.49], [-1.72, 6.06, 35.4], [-4.43, 4.97, 35.05], [-2.36, 3.33, 33.96], [-8.01, -2.87, 33.94], [-1.42, 5.26, 33.28], [-5.23, 5.29, 33.31], [-3.5, 5.93, 32.7], [-9.2, -0.26, 32.72], [-2.81, 2.0, 31.65], [-1.01, 4.89, 30.99], [-2.63, 6.84, 30.11], [-3.77, 4.19, 30.38], [-5.78, 4.89, 29.42], [-2.27, 5.05, 29.48], [-9.39, -1.61, 28.6], [-1.86, 3.27, 28.83], [-3.58, 5.16, 28.07]], "largest_force_eV_per_A": 0.068}, "notes_on_the_results": {"warnings": ["The slab of CaPtF₆ carries a field, by which its levels are put 0.12 eV lower at the interface than in its middle. The values are less sure for that.", "Alone, the slab of CaPtF₆ has rearranged, moving an atom of F by 1.6 Å. Its bare levels are that slab's, and the work is measured against it."]}, "run_times": ["structure search with the learned potential PET-MAD and D3 (202 atoms): 809 s on 16 vCPUs (AMD EPYC).", "r²SCAN+rVV10 potentials and edges of a bulk crystal in our DFT code, 2 runs (1 to 8 atoms): 4 to 10 s each on 16 vCPUs (AMD EPYC, Intel Xeon).", "HSE06 band edges of a bulk crystal in our DFT code, 2 runs (1 to 8 atoms): 6 to 7 s each on 16 vCPUs (AMD EPYC).", "r²SCAN+rVV10 relaxation of a slab in our DFT code, 3 runs (42 to 202 atoms): 33 to 1,790 s each on 16 vCPUs (AMD EPYC, Intel Xeon).", "r²SCAN+rVV10 single point of a slab in our DFT code, 3 runs (42 to 202 atoms): 17 to 154 s each on 16 vCPUs (AMD EPYC)."]}